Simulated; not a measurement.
{"formula": "Ba2NiC2", "space_group": "P-3m1", "property": "orbital make-up of the electronic states", "method": {"name": "r²SCAN, with Löwdin's projections of the states", "program": "our DFT code", "known_error": "In our tests on 61 crystals, our DFT code and VASP agreed within 0.05 eV on a centre and 1 point on a share nine times in ten, but another choice of orbitals often changes a share by 10 to 60% of itself, and typically moves a centre by 0.1 eV, or by 0.3 for an early metal's d and 0.7 for a metal's p."}, "notes": ["Our DFT code projects the states on free atoms' orbitals, made orthogonal by Löwdin's method, and our own script averages over energy, so counts and shares are approximate.", "A shell's centre is the mean energy of the middle 80% of its filled states, over all its element's atoms, and its marks are the means around their 10% and 90% points. Its count includes its share of the bonds, so a formally empty shell has one too.", "Energies are from the Fermi level, and states are counted down to −12 eV, or −17 for Ba 5p and C 2p. A shell may have gaps between its marks, so its centre is a mean and needn't be a level. Weight in a distant band can pull a mark far out, and the centre too.", "Densities of states are of both spins, and are converged to about 5%, except beside narrow peaks and in dips. Those at the Fermi level are averaged over about 0.1 eV, so beside a steep edge they take in its tail.", "The rest of the states lies in shells that aren't named, such as most elements' outer s, or in no orbital, as between the atoms. Most metals' empty p shells aren't projected on, so their neighbours' counts and shares take in part of that weight.", "The empty d shell of Ba is projected on for the shares, and not for the counts.", "The d shell of Ba is wide enough to take in part of the neighbours' states, so its weight at the Fermi level can be too high.", "These states are calculated without spin–orbit coupling, which would split Ba 5p.", "The remaining notes are on the crystal's structure and ground state.", "r²SCAN can give a metal moments that are too large, or that the real one lacks, and can choose the wrong order."], "structure": {"cell": {"a": 5.168, "c": 4.931}, "sites": [["Ba", "2d", "1/3", "2/3", 0.2859], ["Ni", "1a", 0, 0, 0], ["C", "2c", 0, 0, 0.3675]], "relaxed_in": "r²SCAN", "starting_structure": "a guess, made by putting other elements into another crystal's structure, and relaxing or resizing it with learned potentials"}, "values": {"filled_shells": {"Ba 5p": {"electrons_per_atom": 6.0, "centre_eV": -14.27, "lower_mark_eV": -14.9, "upper_mark_eV": -13.8}, "Ni 3d": {"electrons_per_atom": 8.9, "centre_eV": -2.03, "lower_mark_eV": -3.9, "upper_mark_eV": -1.4}, "C 2p": {"electrons_per_atom": 3.6, "centre_eV": -4.92, "lower_mark_eV": -10.7, "upper_mark_eV": -1.6}}, "states_at_the_fermi_level_per_eV_per_atom": 0.46, "mean_states_per_eV_per_atom_in_ranges_from_the_fermi_level": {"−1.5 to 0 eV": 0.38, "−0.3 to 0 eV": 0.55, "0 to 0.3 eV": 0.47, "0 to 1.5 eV": 0.45}, "shares_at_the_fermi_level_percent": {"Ba 5d": 53, "C 2p": 20, "Ni 3d": 12, "the rest": 16}, "states_at_the_fermi_level_per_eV_per_atom_of_its_element": {"Ba 5d": 0.61, "Ni 3d": 0.26, "C 2p": 0.23}}, "ground_state": {"method": "r²SCAN", "program": "our DFT code", "energy_above_hull_meV_per_atom": 0, "magnetic_order": "ferromagnetic", "kind_of_order_is_decided_in_this_method": false}, "notes_on_the_results": {"notes": ["Within 1.5 eV of the Fermi level the density of states, per eV and atom and averaged over about 0.1 eV, is highest (0.88) at the lower end of that range. Within 1.5 eV of the Fermi level it is lowest (0.060) at −0.90 eV."]}, "run_times": {"this_property": ["Our DFT code, r²SCAN single point with density of states, 2 runs (5 atoms, 448 k-points, 2,925-point k-mesh for the density of states, spin-polarised): 22 to 25 s each on 16 vCPUs (AMD EPYC).", "Of these, the runs added for the analysis of the shells (methods run: r²SCAN) used 5.9 vCPU-minutes.", "Of these, the runs added for the analysis of the Fermi level (methods run: r²SCAN) used 6.7 vCPU-minutes.", "A calculation may also rest on runs that weren't added for it."]}}